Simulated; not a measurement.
{"material": "One layer of PtS₂ on one polar layer of CuInP₂S₆, in both of its polarities", "series": ["One layer of a semiconductor on one of CuInP₂S₆: the semiconductor, and with it the polar layer's strain changes", "One layer of PtS₂ on one polar layer: the polar layer, and with it that layer's strain changes"], "method": "Plane-wave PAW DFT in VASP, with static nuclei and a dipole correction, for a free-standing stack. It's relaxed in r²SCAN+rVV10 at 600 eV and 6×6 k-points, and again in each of rev-vdW-DF2 and optB86b-vdW, on that method's own lattice. The cell has √3×√3 of the semiconductor, on its own lattice, over 1×1 of the polar layer, which is strained to fit it. Their lattices are 30° apart. HSE06-D3(BJ) gives single points on the r²SCAN+rVV10 structures, at 450 eV and 3×3 k-points. Levels are generalised Kohn–Sham ones, on the mesh and the lines of symmetry, or for HSE06 on its mesh and at the main method's edges and valleys. Spin–orbit coupling is left out unless it's named, and starts with spin were tried in r²SCAN+rVV10. Each layer's type of structure is assumed, and it may never have been made in that form. In each polarity, every registry in which the layers share a threefold axis was roughly relaxed in rev-vdW-DF2, with the semiconductor as it is and turned by 60°, and all methods take the lowest. No lower symmetry was tried. The FFT grids are set by hand, so that compared runs share them, and VASP warns wherever one is under its accurate size.", "definitions": "The binding energy is against the layers alone on the same lattice, per area of one interface, and a spacing is between the facing planes of atoms. The potential's step is the electrostatic potential in the vacuum above less that below, and so is positive where the dipole points up. An electron's vacuum level is that much higher below than above. The polarisation is the dipole per area, which is ε₀ times the step. The moved electrons are those that cross the middle of a gap as the layers are put together. A layer's edge is its highest filled or lowest empty state that lies mostly on its atoms, and is null if under 70% of that state does, if it may be a nearly free state, if the filled and empty bands cross, or if none was among the calculated bands.", "known_errors": ["These junctions weren't checked against measurements. The polar layer's strain moves its band edges, and a real junction would have a moiré in its place.", "These methods' gaps, HSE06's included, are usually under a free layer's quasiparticle gap, so they can close the gap, and move charge across it, where a real junction wouldn't."], "doubts": ["HSE06-D3(BJ)'s energy between the polarities is probably too large. In the first four junctions with Cu it was about twice r²SCAN+rVV10's, and nearly all from D3's pairwise term."], "layers_from_the_bottom": [{"layer": "CuInP₂S₆", "structure": "of CuInP₂S₆'s type", "r²SCAN+rVV10": {"own_lattice_constant_A": 6.087, "strain_percent": 0.38, "size_of_its_own_step_V": 0.486}}, {"layer": "PtS₂", "structure": "octahedral (T)", "r²SCAN+rVV10": {"own_lattice_constant_A": 3.527, "strain_percent": 0.0, "size_of_its_own_step_V": 0.0}}], "polarities": {"its dipole towards the semiconductor, which lies on its side with the Cu": {"binding_energy_meV_per_A2": {"r²SCAN+rVV10": 19.14}, "spacing_A": {"r²SCAN+rVV10": 3.01, "rev-vdW-DF2": 2.48, "optB86b-vdW": 2.48}, "potential's_step_V": {"r²SCAN+rVV10": 0.421, "rev-vdW-DF2": 0.48, "optB86b-vdW": 0.493, "HSE06-D3(BJ)": 0.513}, "electrons_moved_up_to_the_semiconductor_1e12_per_cm2": {"r²SCAN+rVV10": [5.52]}, "gap_eV": {"r²SCAN+rVV10": 1.566, "rev-vdW-DF2": 1.27, "rev-vdW-DF2 with spin–orbit coupling": 1.223, "optB86b-vdW": 1.285, "HSE06": 2.247}, "valence_and_conduction_edges_against_the_vacuum_above_eV": {"r²SCAN+rVV10": [-6.189, -4.623], "rev-vdW-DF2": [-6.062, -4.793], "rev-vdW-DF2 with spin–orbit coupling": [-6.008, -4.786], "optB86b-vdW": [-6.019, -4.734], "HSE06": [-6.6, -4.353]}, "their_places_in_the_common_cell's_folded_zone": {"r²SCAN+rVV10": ["Γ, with 99% and 1% on the layers from the bottom", "0.67 of the way from Γ to K, with 4% and 96% on the layers from the bottom"], "rev-vdW-DF2 with spin–orbit coupling": ["0.67 of the way from Γ to M, with 54% and 46% on the layers from the bottom", "0.67 of the way from Γ to K, with 8% and 92% on the layers from the bottom"], "HSE06": ["K, with 99% and 1% on the layers from the bottom", "0.67 of the way from Γ to K, with 3% and 97% on the layers from the bottom"]}, "alignment": {"r²SCAN+rVV10": "staggered, with the valence edge on the polar layer and the conduction edge on the semiconductor", "rev-vdW-DF2": "mixed, with the valence edge on both and the conduction edge on the semiconductor", "rev-vdW-DF2 with spin–orbit coupling": "mixed, with the valence edge on both and the conduction edge on the semiconductor", "optB86b-vdW": "mixed, with the valence edge on both and the conduction edge on the semiconductor", "HSE06": "staggered, with the valence edge on the polar layer and the conduction edge on the semiconductor"}, "semiconductor's_valence_and_conduction_edges_over_the_polar_layer's_eV": {"r²SCAN+rVV10": [null, -0.692], "rev-vdW-DF2": [null, -0.604], "rev-vdW-DF2 with spin–orbit coupling": [null, -0.609], "optB86b-vdW": [null, -0.617], "HSE06": [null, -0.743]}, "semiconductor's_edges_against_the_vacuum_below_the_polar_layer_eV": {"r²SCAN+rVV10": [null, -5.045], "rev-vdW-DF2": [null, -5.272], "rev-vdW-DF2 with spin–orbit coupling": [null, -5.276], "optB86b-vdW": [null, -5.227], "HSE06": [null, -4.866]}}, "its dipole away from the semiconductor, which lies on its side without the Cu": {"binding_energy_meV_per_A2": {"r²SCAN+rVV10": 16.78}, "spacing_A": {"r²SCAN+rVV10": 3.08, "rev-vdW-DF2": 2.96, "optB86b-vdW": 2.98}, "potential's_step_V": {"r²SCAN+rVV10": -0.658, "rev-vdW-DF2": -0.626, "optB86b-vdW": -0.619, "HSE06-D3(BJ)": -0.626}, "electrons_moved_up_to_the_semiconductor_1e12_per_cm2": {"r²SCAN+rVV10": [5.51]}, "gap_eV": {"r²SCAN+rVV10": 1.934, "rev-vdW-DF2": 1.34, "rev-vdW-DF2 with spin–orbit coupling": 1.254, "optB86b-vdW": 1.378, "HSE06": 2.582}, "valence_and_conduction_edges_against_the_vacuum_above_eV": {"r²SCAN+rVV10": [-6.562, -4.628], "rev-vdW-DF2": [-6.431, -5.091], "rev-vdW-DF2 with spin–orbit coupling": [-6.337, -5.084], "optB86b-vdW": [-6.393, -5.015], "HSE06": [-6.943, -4.361]}, "their_places_in_the_common_cell's_folded_zone": {"r²SCAN+rVV10": ["0.53 of the way from Γ to M, with 12% and 88% on the layers from the bottom", "Γ, with 99% and 1% on the layers from the bottom"], "rev-vdW-DF2 with spin–orbit coupling": ["0.67 of the way from Γ to M, with 13% and 87% on the layers from the bottom", "Γ, with 97% and 3% on the layers from the bottom"], "HSE06": ["0.67 of the way from Γ to M, with 16% and 84% on the layers from the bottom", "Γ, with 99% and 1% on the layers from the bottom"]}, "alignment": {"r²SCAN+rVV10": "staggered, with the valence edge on the semiconductor and the conduction edge on the polar layer", "rev-vdW-DF2": "staggered, with the valence edge on the semiconductor and the conduction edge on the polar layer", "rev-vdW-DF2 with spin–orbit coupling": "staggered, with the valence edge on the semiconductor and the conduction edge on the polar layer", "optB86b-vdW": "staggered, with the valence edge on the semiconductor and the conduction edge on the polar layer", "HSE06": "staggered, with the valence edge on the semiconductor and the conduction edge on the polar layer"}, "semiconductor's_valence_and_conduction_edges_over_the_polar_layer's_eV": {"r²SCAN+rVV10": [0.128, 0.0], "rev-vdW-DF2": [0.243, 0.287], "rev-vdW-DF2 with spin–orbit coupling": [0.305, 0.291], "optB86b-vdW": [0.229, 0.271], "HSE06": [0.239, 0.004]}, "semiconductor's_edges_against_the_vacuum_below_the_polar_layer_eV": {"r²SCAN+rVV10": [-5.904, -3.969], "rev-vdW-DF2": [-5.805, -4.178], "rev-vdW-DF2 with spin–orbit coupling": [-5.718, -4.174], "optB86b-vdW": [-5.774, -4.126], "HSE06": [-6.317, -3.732]}}}, "changes_as_the_dipole_turns_towards_the_semiconductor": {"energy_meV_per_A2": {"r²SCAN+rVV10": -2.36, "rev-vdW-DF2": -2.32, "optB86b-vdW": -2.17, "HSE06-D3(BJ)": -4.95}, "methods_agree_on_the_lower_polarity": "yes", "potential's_step_V": {"r²SCAN+rVV10": 1.079, "rev-vdW-DF2": 1.106, "optB86b-vdW": 1.112, "HSE06-D3(BJ)": 1.139}, "mean_electrostatic_potential_at_the_semiconductor's_atoms_over_the_polar_layer's_V": {"r²SCAN+rVV10": 0.606, "rev-vdW-DF2": 0.718, "rev-vdW-DF2 with spin–orbit coupling": 0.721, "optB86b-vdW": 0.721, "HSE06": 0.655}, "semiconductor's_conduction_edge_over_the_polar_layer's_eV": {"r²SCAN+rVV10": -0.693, "rev-vdW-DF2": -0.891, "rev-vdW-DF2 with spin–orbit coupling": -0.899, "optB86b-vdW": -0.888, "HSE06": -0.747, "methods_agree_on_the_sign": "yes"}}, "r²SCAN+rVV10_structure_with_the_dipole_towards_the_semiconductor": {"cell_A": [[5.2909, -3.0547, 0.0], [5.2909, 3.0547, 0.0], [0.0, 0.0, 24.0]], "fractional_positions": {"Cu": "0.0000 0.0000 0.4519", "In": "0.3333 0.3333 0.3733", "P": "0.6667 0.6667 0.4294; 0.6667 0.6667 0.3365", "S": "0.6354 0.0029 0.4544; 0.3397 0.9764 0.3147; 0.3617 0.6354 0.4544; 0.6839 0.3397 0.3147; 0.0029 0.3617 0.4544; 0.9764 0.6839 0.3147; 0.0000 0.0000 0.5799; 0.6661 0.0001 0.6842; 0.3333 0.3333 0.5804; 0.0001 0.3337 0.6842; 0.6667 0.6667 0.5806; 0.3337 0.6661 0.6842", "Pt": "0.3335 0.0001 0.6321; 0.6664 0.3335 0.6321; 0.0001 0.6664 0.6321"}}, "run_times": ["r²SCAN+rVV10 relaxation in VASP, 2 runs (3 atoms): 111 to 285 s each on 8 vCPUs (AMD EPYC).", "r²SCAN+rVV10 relaxation in VASP, 3 runs (10 atoms): 648 to 1,347 s each on 16 vCPUs (AMD EPYC).", "rev-vdW-DF2 relaxation in VASP, 3 runs (3 to 10 atoms): 74 to 814 s each on 8 vCPUs (AMD EPYC).", "rev-vdW-DF2 relaxation in VASP, 15 runs (19 atoms): 333 to 1,990 s each on 16 vCPUs (AMD EPYC, Intel Xeon).", "r²SCAN+rVV10 relaxation in VASP, 2 runs (19 atoms): 655 to 1,210 s each on 32 vCPUs (AMD EPYC).", "r²SCAN+rVV10 single point and bands in VASP, 2 runs (19 atoms): 526 to 866 s each on 32 vCPUs (AMD EPYC).", "r²SCAN+rVV10 single points in VASP (9 atoms): 331 s on 16 vCPUs (AMD EPYC).", "rev-vdW-DF2 single point and bands in VASP, 2 runs (19 atoms): 534 to 603 s each on 32 vCPUs (AMD EPYC, Intel Xeon).", "rev-vdW-DF2 single point and bands with spin–orbit coupling in VASP, 2 runs (19 atoms): 2,293 to 3,188 s each on 32 vCPUs (AMD EPYC).", "rev-vdW-DF2 single points in VASP (9 atoms): 285 s on 8 vCPUs (AMD EPYC).", "optB86b-vdW relaxation in VASP, 3 runs (3 to 10 atoms): 47 to 834 s each on 8 vCPUs (AMD EPYC).", "optB86b-vdW relaxation in VASP, 3 runs (19 atoms): 733 to 2,005 s each on 16 vCPUs (AMD EPYC, Intel Xeon).", "optB86b-vdW single point and bands in VASP, 2 runs (19 atoms): 382 to 434 s each on 32 vCPUs (AMD EPYC, Intel Xeon).", "optB86b-vdW single points in VASP (9 atoms): 530 s on 8 vCPUs (AMD EPYC).", "r²SCAN+rVV10 single points with spin in VASP, 2 runs (19 atoms): 1,413 to 1,512 s each on 32 vCPUs (AMD EPYC).", "r²SCAN+rVV10 single points of the layers, together and alone, in VASP, 2 runs (19 atoms): 376 to 470 s each on 32 vCPUs (AMD EPYC, Intel Xeon).", "HSE06-D3(BJ) single point in VASP, 2 runs (19 atoms): 825 to 958 s each on 32 vCPUs (AMD EPYC, Intel Xeon)."]}